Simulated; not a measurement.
{"material": "Fm-3m MgS(100) on R-3m Ge₄As₂Te₇(0001)", "family": "junctions of semiconductors and insulators", "design": {"substrate": "Ge4As2Te7", "film": "MgS", "fit": 1}, "method": "One abrupt interface between two stoichiometric slabs in vacuum, at 0 K, with the film strained to the substrate. Indices are on the axes of each space group's standard setting. Each crystal was relaxed beforehand in r²SCAN+rVV10 in VASP. The learned potential PET-MAD ranked its faces and endings, and with D3 chose the arrangement, and but for magnetic metals and some other magnets set the film's thinning and inner displacements and each slab's far face, which DFT holds as they are. r²SCAN+rVV10 in our DFT code (PAW, 480 eV, dipole correction) relaxed up to 6 Å on each side of the interface, and the same atoms of each slab alone, for up to three pairs of endings. The values are those of the pair with the highest work of separation less the cost of its two cuts, which is the potential's less what the bare slabs gain in DFT. Band edges are those of the unstrained bulk crystals in HSE06, plus any spin–orbit shift, lined up by the atoms' potentials in each slab's middle, and followed to the interface along any field there. The spin–orbit shifts of Ge₄As₂Te₇ are HSE06's own, on that build. They're how far the whole zone's edges move, against the mean potential, when the coupling is turned on.", "check_against_measurements": {"summary": "The valence offsets were compared with published measurements on 103 pairs, whatever face was measured, and the conduction offsets on 40, many of them derived from measured gaps. They were 0.91 and 0.93 eV off (root mean square). Half of the valence offsets were within 0.38 eV, but 19 missed by over 1 eV, and the worst by 3.9 eV. Sorted afterwards, those with a face that is said to be made neutral by a partly filled plane, or with a warning of a field, did no better than predicting no change, and those with a gap of over 6 eV were about 1.2 eV off. The work and the dipole are unchecked. About a fifth of the library was added after this comparison: most of its magnets, ordered alloys and semimetals, every crystal of over 24 atoms, and those with Pr, Nd or a noble gas.", "properties": {"valence offset": {"bar": "missed, with a mean error in a change of 0.92 eV, against a bar of 0.35 and 1.76 for predicting no change", "least_change_taken_as_resolved": "0.95 eV"}, "conduction offset": {"bar": "missed, with a mean error in a change of 0.70 eV, against a bar of 0.35 and 1.42 for predicting no change", "least_change_taken_as_resolved": "0.95 eV"}}}, "known_limit": "Our DFT code often warns that a k-mesh, which is shifted off Γ, lacks the crystal's symmetry. For 107 bulk crystals with that warning, the HSE06 gaps were within 0.1 eV of VASP's. Its effect on the slabs is untested.", "warnings": ["Nothing tests how far the two crystals would react in time, or whether this interface could be grown. Other faces, endings or oxygen contents can give very different values."], "caution": "Some of these results are doubtful; see the notes after them.", "substrate": {"formula": "Ge4As2Te7", "space_group": "R-3m", "lattice_lengths_A": [4.142, 4.142, 70.963], "face": "(0001)", "cells_in_the_ending": 1, "outer_planes_before_relaxing": "Te, As at 1.5 Å", "on_the_relaxed_bare_face": "each element's outermost atom lies at a depth of 0.0 Å for Te, 1.5 Å for As and 5.0 Å for Ge", "hse06_gap_eV": 0.12, "r2scan_rvv10_gap_without_spin_orbit_coupling_eV": 0.11, "spin_orbit_coupling_included": true, "bare_ionisation_energy_eV": 4.47, "bare_electron_affinity_eV": 4.35}, "film": {"formula": "MgS", "space_group": "Fm-3m", "lattice_lengths_A": [5.18, 5.18, 5.18], "face": "(100)", "cells_in_the_ending": 1, "outer_planes_before_relaxing": "MgS, MgS at 2.6 Å", "on_the_relaxed_bare_face": "each element's outermost atom lies at a depth of 0.0 Å for S and 0.2 Å for Mg", "note": "The lattice lengths are the unstrained crystal's, and the bare levels the strained film's.", "hse06_gap_eV": 3.83, "r2scan_rvv10_gap_without_spin_orbit_coupling_eV": 3.46, "spin_orbit_coupling_included": false, "bare_ionisation_energy_eV": 6.01, "bare_electron_affinity_eV": 2.17}, "fit": "8 cells of MgS(100) on 7 of Ge₄As₂Te₇(0001), with [01-1] along [10-10], in 104.0 Å² and 203 atoms; the film is strained by −1.1% and −2.1% in the plane and +1.2% along its normal", "values": {"valence_offset_eV": -1.43, "conduction_offset_eV": 2.29, "work_of_separation_J_per_m2": 0.34, "shortest_distance_across_A": 3.27, "interface_dipole_eV": 0.11, "alignment": "straddling (type I), with the lower conduction edge in Ge₄As₂Te₇ and the higher valence edge in Ge₄As₂Te₇"}, "standard_errors": {}, "definitions": {"valence_offset_eV": "The film's valence edge less the substrate's.", "conduction_offset_eV": "The film's conduction edge less the substrate's.", "work_of_separation_J_per_m2": "The energy to part the interface into two relaxed slabs, with the film still strained.", "shortest_distance_across_A": "The shortest distance between an atom of the substrate and one of the film.", "interface_dipole_eV": "How far joining raises the film's levels against the substrate's, from where a common vacuum level puts them."}, "search": ["the learned potential PET-MAD, with D3's dispersion, relaxed 32 placings, and has a work of separation of 0.39 J/m² for this one", "Ge₄As₂Te₇ ends, before relaxing and in one cell of its face, in Te, As at 1.5 Å", "MgS ends, before relaxing and in one cell of its face, in MgS, MgS at 2.6 Å"], "other_endings": [], "bonding": "shortest distance across 3.27 Å (Mg–Te, the film's atom first); contacts within 1.17 times their covalent radii and 0.7 Å of both atoms' shortest: none", "structure": {"cell_A": [[0.0, 7.175, 0.0], [-14.498, -3.587, 0.0], [0.0, 0.0, 53.76]], "symbols": "Te As Te Ge Te Ge Te Ge Te Ge Te As Te Te As Te Ge Te Ge Te Ge Te Ge Te As Te Te As Te Ge Te Ge Te Ge Te Ge Te As Te Te As Te Ge Te Ge Te Ge Te Ge Te As Te Te As Te Ge Te Ge Te Ge Te Ge Te As Te Te As Te Ge Te Ge Te Ge Te Ge Te As Te Te As Te Ge Te Ge Te Ge Te Ge Te As Te Mg S Mg S Mg S Mg S Mg S Mg S Mg S Mg S Mg S Mg S Mg S Mg S Mg S Mg S Mg S Mg S Mg S Mg S Mg S Mg S Mg S Mg S Mg S Mg S Mg S Mg S Mg S Mg S Mg S Mg S Mg S Mg S Mg S Mg S Mg S Mg S Mg S Mg S Mg S Mg S Mg S Mg S Mg S Mg S Mg S Mg S Mg S Mg S Mg S Mg S Mg S Mg S Mg S Mg S Mg S Mg S", "substrate_atoms": 91, "positions_from_the_learned_potential_A": [[-8.28, 0.0, 7.11], [-12.43, 2.39, 8.64], [-10.35, 1.2, 10.48], [-12.43, 0.0, 12.14], [-12.43, 2.39, 13.94], [-10.36, 1.2, 15.65], [-12.43, 0.0, 17.41], [-12.43, 2.39, 19.17], [-10.36, 1.2, 20.89], [-10.36, 3.59, 22.68], [-12.44, 2.39, 24.33], [-10.26, 1.26, 26.22], [-14.45, 3.56, 27.73], [-4.14, 0.0, 7.11], [-8.28, 2.39, 8.64], [-6.21, 1.2, 10.48], [-8.28, 0.0, 12.14], [-8.28, 2.39, 13.94], [-6.21, 1.2, 15.65], [-8.28, 0.0, 17.41], [-8.28, 2.39, 19.17], [-6.21, 1.2, 20.89], [-6.21, 3.59, 22.68], [-8.3, 2.37, 24.35], [-6.12, 1.27, 26.21], [-10.26, 3.56, 27.75], [-6.21, 3.59, 7.11], [-10.35, -1.2, 8.64], [-8.28, 4.78, 10.48], [-10.36, 3.59, 12.14], [-10.36, -1.2, 13.94], [-8.28, 4.78, 15.65], [-10.36, 3.59, 17.41], [-10.36, -1.2, 19.17], [-8.28, 4.78, 20.89], [-8.28, -0.0, 22.68], [-10.34, -1.22, 24.35], [-8.4, 4.85, 26.22], [-12.5, -0.01, 27.73], [-14.5, -3.59, 7.11], [-4.14, 2.39, 8.64], [-2.07, 1.2, 10.48], [-4.14, 0.0, 12.14], [-4.14, 2.39, 13.94], [-2.07, 1.2, 15.65], [-4.14, 0.0, 17.41], [-4.14, 2.39, 19.17], [-2.07, 1.2, 20.89], [-2.07, 3.59, 22.68], [-4.14, 2.35, 24.39], [-2.08, 1.28, 26.19], [-6.14, 3.58, 27.74], [-2.07, 3.59, 7.11], [-6.21, -1.2, 8.64], [-4.14, 4.78, 10.48], [-6.21, 3.59, 12.14], [-6.21, -1.2, 13.94], [-4.14, 4.78, 15.65], [-6.21, 3.59, 17.41], [-6.21, -1.2, 19.17], [-4.14, 4.78, 20.89], [-4.14, -0.0, 22.68], [-6.2, -1.2, 24.33], [-4.2, 4.83, 26.23], [-8.39, -0.03, 27.74], [-10.35, 3.59, 7.11], [-14.5, -1.2, 8.64], [-12.42, -2.39, 10.48], [-14.5, -3.59, 12.14], [-14.5, -1.2, 13.94], [-12.43, -2.39, 15.65], [0.0, 0.0, 17.41], [-14.5, -1.2, 19.17], [-12.43, -2.39, 20.89], [-12.43, -0.0, 22.68], [-0.0, 2.35, 24.39], [-12.53, -2.32, 26.21], [-2.07, 3.59, 27.72], [-12.43, 0.0, 7.11], [-2.07, 5.98, 8.64], [-14.49, 1.2, 10.48], [-2.07, 3.59, 12.14], [-2.07, 5.98, 13.94], [0.0, 4.78, 15.65], [-2.07, 3.59, 17.41], [-2.07, 5.98, 19.17], [-0.0, 4.78, 20.89], [-0.0, 7.17, 22.68], [-2.07, 5.99, 24.33], [-14.46, 1.25, 26.23], [-4.22, -0.03, 27.73], [-2.04, -0.05, 46.46], [-0.23, 5.33, 46.65], [-0.23, 5.33, 44.02], [-12.91, 3.54, 43.94], [-12.91, -0.04, 41.35], [-0.23, 5.34, 41.35], [-0.23, 5.34, 38.73], [-2.04, 3.54, 38.73], [-12.91, -0.04, 36.11], [-0.23, 5.34, 36.11], [-0.23, 5.33, 33.47], [-12.91, -0.05, 33.5], [-12.92, -0.05, 30.93], [-0.24, 5.34, 30.85], [-2.04, 3.54, 46.46], [-0.23, 1.74, 46.65], [-0.23, 1.75, 44.02], [-12.91, -0.05, 43.94], [-12.91, 3.54, 41.35], [-0.23, 1.75, 41.35], [-0.23, 1.75, 38.73], [-2.04, -0.04, 38.73], [-12.91, 3.54, 36.11], [-0.23, 1.75, 36.11], [-0.23, 1.76, 33.47], [-12.92, 3.54, 33.52], [-12.93, 3.54, 31.01], [-0.24, 1.74, 30.85], [-5.67, -0.05, 46.46], [-3.85, 5.33, 46.65], [-3.85, 5.33, 44.02], [-2.04, -0.05, 43.94], [-2.04, 3.54, 41.35], [-3.85, 5.34, 41.35], [-3.85, 5.34, 38.73], [-5.66, 3.54, 38.73], [-2.04, 3.54, 36.11], [-3.85, 5.34, 36.11], [-3.86, 5.33, 33.47], [-2.04, 3.54, 33.51], [-2.04, 3.54, 30.94], [-3.84, 5.34, 30.85], [-5.67, 3.54, 46.46], [-3.85, 1.74, 46.65], [-3.85, 1.75, 44.02], [-2.04, 3.54, 43.94], [-2.04, -0.04, 41.35], [-3.85, 1.75, 41.35], [-3.85, 1.75, 38.73], [-5.66, -0.04, 38.73], [-2.04, -0.04, 36.11], [-3.85, 1.75, 36.11], [-3.86, 1.76, 33.47], [-2.04, -0.05, 33.53], [-2.04, -0.05, 31.04], [-3.85, 1.74, 30.85], [-9.29, -0.05, 46.46], [-7.48, -1.84, 46.65], [-7.48, -1.84, 44.02], [-5.67, -0.05, 43.94], [-5.66, 3.54, 41.35], [-7.48, -1.84, 41.35], [-7.48, -1.84, 38.73], [-9.29, 3.54, 38.73], [-5.66, 3.54, 36.11], [-7.48, -1.84, 36.11], [-7.48, -1.84, 33.46], [-5.67, 3.54, 33.5], [-5.66, 3.54, 30.93], [-7.47, -1.84, 30.83], [-9.29, 3.54, 46.46], [-7.48, 1.74, 46.65], [-7.48, 1.75, 44.02], [-5.67, 3.54, 43.94], [-5.66, -0.04, 41.35], [-7.48, 1.75, 41.35], [-7.48, 1.75, 38.73], [-9.29, -0.04, 38.73], [-5.66, -0.04, 36.11], [-7.48, 1.75, 36.11], [-7.48, 1.75, 33.46], [-5.67, -0.05, 33.52], [-5.66, -0.05, 31.0], [-7.47, 1.75, 30.83], [-12.92, -0.05, 46.46], [-11.1, -1.84, 46.65], [-11.1, -1.84, 44.02], [-9.29, -0.05, 43.94], [-9.29, 3.54, 41.35], [-11.1, -1.84, 41.35], [-11.1, -1.84, 38.73], [-12.91, 3.54, 38.73], [-9.29, 3.54, 36.11], [-11.1, -1.84, 36.11], [-11.1, -1.84, 33.46], [-9.29, 3.54, 33.5], [-9.3, 3.54, 30.95], [-11.11, -1.84, 30.83], [-12.92, 3.54, 46.46], [-11.1, 1.74, 46.65], [-11.1, 1.75, 44.02], [-9.29, 3.54, 43.94], [-9.29, -0.04, 41.35], [-11.1, 1.75, 41.35], [-11.1, 1.75, 38.73], [-12.91, -0.04, 38.73], [-9.29, -0.04, 36.11], [-11.1, 1.75, 36.11], [-11.1, 1.74, 33.46], [-9.29, -0.05, 33.5], [-9.29, -0.05, 30.94], [-11.11, 1.75, 30.83]], "relaxed_positions_A": [[-8.28, 0.0, 7.11], [-12.43, 2.39, 8.64], [-10.35, 1.2, 10.48], [-12.43, 0.0, 12.14], [-12.43, 2.39, 13.94], [-10.36, 1.2, 15.65], [-12.43, 0.0, 17.41], [-12.43, 2.39, 19.17], [-10.36, 1.2, 20.89], [-10.36, 3.59, 22.68], [-12.44, 2.39, 24.33], [-10.25, 1.28, 26.22], [-14.46, 3.59, 27.73], [-4.14, 0.0, 7.11], [-8.28, 2.39, 8.64], [-6.21, 1.2, 10.48], [-8.28, 0.0, 12.14], [-8.28, 2.39, 13.94], [-6.21, 1.2, 15.65], [-8.28, 0.0, 17.41], [-8.28, 2.39, 19.17], [-6.21, 1.2, 20.89], [-6.21, 3.59, 22.68], [-8.3, 2.38, 24.36], [-6.12, 1.29, 26.2], [-10.27, 3.58, 27.74], [-6.21, 3.59, 7.11], [-10.35, -1.2, 8.64], [-8.28, 4.78, 10.48], [-10.36, 3.59, 12.14], [-10.36, -1.2, 13.94], [-8.28, 4.78, 15.65], [-10.36, 3.59, 17.41], [-10.36, -1.2, 19.17], [-8.28, 4.78, 20.89], [-8.28, 0.0, 22.68], [-10.34, -1.21, 24.36], [-8.4, 4.87, 26.21], [-12.48, 0.02, 27.73], [-14.5, -3.59, 7.11], [-4.14, 2.39, 8.64], [-2.07, 1.2, 10.48], [-4.14, 0.0, 12.14], [-4.14, 2.39, 13.94], [-2.07, 1.2, 15.65], [-4.14, 0.0, 17.41], [-4.14, 2.39, 19.17], [-2.07, 1.2, 20.89], [-2.07, 3.59, 22.68], [-4.15, 2.37, 24.4], [-2.07, 1.3, 26.18], [-6.15, 3.6, 27.73], [-2.07, 3.59, 7.11], [-6.21, -1.2, 8.64], [-4.14, 4.78, 10.48], [-6.21, 3.59, 12.14], [-6.21, -1.2, 13.94], [-4.14, 4.78, 15.65], [-6.21, 3.59, 17.41], [-6.21, -1.2, 19.17], [-4.14, 4.78, 20.89], [-4.14, 0.0, 22.68], [-6.2, -1.2, 24.33], [-4.2, 4.86, 26.24], [-8.37, -0.0, 27.74], [-10.35, 3.59, 7.11], [-14.5, -1.2, 8.64], [-12.42, -2.39, 10.48], [-14.5, -3.59, 12.14], [-14.5, -1.2, 13.94], [-12.43, -2.39, 15.65], [0.0, 0.0, 17.41], [-14.5, -1.2, 19.17], [-12.43, -2.39, 20.89], [-12.43, 0.0, 22.68], [-0.0, 2.36, 24.4], [-12.53, -2.3, 26.19], [-2.07, 3.62, 27.72], [-12.43, 0.0, 7.11], [-2.07, 5.98, 8.64], [-14.49, 1.2, 10.48], [-2.07, 3.59, 12.14], [-2.07, 5.98, 13.94], [0.0, 4.78, 15.65], [-2.07, 3.59, 17.41], [-2.07, 5.98, 19.17], [0.0, 4.78, 20.89], [0.0, 7.17, 22.68], [-2.07, 5.98, 24.33], [-14.46, 1.27, 26.24], [-4.19, 0.0, 27.73], [-2.04, -0.05, 46.5], [-0.23, 5.33, 46.7], [-0.23, 5.33, 44.06], [-12.92, 3.54, 43.98], [-12.92, -0.05, 41.39], [-0.23, 5.33, 41.39], [-0.23, 5.33, 38.77], [-2.04, 3.54, 38.77], [-12.92, -0.05, 36.15], [-0.23, 5.33, 36.15], [-0.23, 5.33, 33.5], [-12.91, -0.05, 33.54], [-12.92, -0.05, 30.98], [-0.24, 5.34, 30.87], [-2.04, 3.54, 46.5], [-0.23, 1.74, 46.7], [-0.23, 1.75, 44.06], [-12.92, -0.05, 43.98], [-12.92, 3.54, 41.39], [-0.23, 1.75, 41.39], [-0.23, 1.75, 38.77], [-2.04, -0.05, 38.77], [-12.92, 3.54, 36.15], [-0.23, 1.75, 36.15], [-0.23, 1.75, 33.5], [-12.92, 3.54, 33.55], [-12.92, 3.54, 31.03], [-0.24, 1.74, 30.87], [-5.67, -0.05, 46.5], [-3.86, 5.33, 46.7], [-3.86, 5.33, 44.06], [-2.04, -0.05, 43.98], [-2.04, 3.54, 41.39], [-3.85, 5.33, 41.39], [-3.85, 5.33, 38.77], [-5.67, 3.54, 38.77], [-2.04, 3.54, 36.15], [-3.85, 5.33, 36.15], [-3.86, 5.33, 33.5], [-2.04, 3.54, 33.54], [-2.04, 3.54, 30.99], [-3.85, 5.34, 30.87], [-5.67, 3.54, 46.5], [-3.86, 1.74, 46.7], [-3.86, 1.75, 44.06], [-2.04, 3.54, 43.98], [-2.04, -0.05, 41.39], [-3.85, 1.75, 41.39], [-3.85, 1.75, 38.77], [-5.67, -0.05, 38.77], [-2.04, -0.05, 36.15], [-3.85, 1.75, 36.15], [-3.86, 1.75, 33.5], [-2.04, -0.05, 33.56], [-2.04, -0.05, 31.06], [-3.85, 1.74, 30.87], [-9.29, -0.05, 46.5], [-7.48, -1.84, 46.7], [-7.48, -1.84, 44.06], [-5.67, -0.05, 43.98], [-5.67, 3.54, 41.39], [-7.48, -1.84, 41.39], [-7.48, -1.84, 38.77], [-9.29, 3.54, 38.77], [-5.67, 3.54, 36.15], [-7.48, -1.84, 36.15], [-7.48, -1.84, 33.49], [-5.67, 3.54, 33.54], [-5.66, 3.54, 30.98], [-7.47, -1.84, 30.85], [-9.29, 3.54, 46.5], [-7.48, 1.74, 46.7], [-7.48, 1.75, 44.06], [-5.67, 3.54, 43.98], [-5.67, -0.05, 41.39], [-7.48, 1.75, 41.39], [-7.48, 1.75, 38.77], [-9.29, -0.05, 38.77], [-5.67, -0.05, 36.15], [-7.48, 1.75, 36.15], [-7.48, 1.75, 33.49], [-5.67, -0.05, 33.55], [-5.66, -0.05, 31.03], [-7.47, 1.75, 30.85], [-12.92, -0.05, 46.5], [-11.1, -1.84, 46.7], [-11.1, -1.84, 44.06], [-9.29, -0.05, 43.98], [-9.29, 3.54, 41.39], [-11.1, -1.84, 41.39], [-11.1, -1.84, 38.77], [-12.92, 3.54, 38.77], [-9.29, 3.54, 36.15], [-11.1, -1.84, 36.15], [-11.1, -1.84, 33.49], [-9.29, 3.54, 33.53], [-9.29, 3.54, 30.99], [-11.11, -1.84, 30.85], [-12.92, 3.54, 46.5], [-11.1, 1.74, 46.7], [-11.1, 1.75, 44.06], [-9.29, 3.54, 43.98], [-9.29, -0.05, 41.39], [-11.1, 1.75, 41.39], [-11.1, 1.75, 38.77], [-12.92, -0.05, 38.77], [-9.29, -0.05, 36.15], [-11.1, 1.75, 36.15], [-11.1, 1.74, 33.49], [-9.29, -0.05, 33.53], [-9.29, -0.05, 30.98], [-11.11, 1.75, 30.85]], "largest_force_eV_per_A": 0.029}, "notes_on_the_results": {"warnings": ["Spin–orbit coupling may close or invert Ge₄As₂Te₇'s gap, so its edges may be out by a few tenths of an eV.", "The comparison with measurements had no search of the whole zone, and took every spin–orbit shift from r²SCAN, so it doesn't test how the edges of Ge₄As₂Te₇ are found here."]}, "run_times": ["structure search with the learned potential PET-MAD and D3 (203 atoms): 171 s on 16 vCPUs (AMD EPYC).", "r²SCAN+rVV10 potentials and edges of a bulk crystal in our DFT code, 2 runs (2 to 13 atoms): 3 to 8 s each on 16 vCPUs (AMD EPYC).", "HSE06 band edges of a bulk crystal in our DFT code, 2 runs (2 to 13 atoms): 4 to 43 s each on 16 vCPUs (AMD EPYC).", "r²SCAN+rVV10 relaxation of a slab in our DFT code, 3 runs (91 to 203 atoms): 63 to 514 s each on 16 vCPUs (Intel Xeon).", "r²SCAN+rVV10 single point of a slab in our DFT code, 3 runs (91 to 203 atoms): 51 to 510 s each on 16 vCPUs (Intel Xeon).", "HSE06 band edges of Ge₄As₂Te₇, at listed points and over the zone, in our DFT code (13 atoms): 103 s on 16 vCPUs (AMD EPYC).", "HSE06 band edges of Ge₄As₂Te₇ over the zone, without and with spin–orbit coupling, each started from r²SCAN, in our DFT code (13 atoms): 436 s on 16 vCPUs (Intel Xeon).", "HSE06 band edges of MgS, at listed points and over the zone, in our DFT code (2 atoms): 9 s on 16 vCPUs (AMD EPYC)."]}